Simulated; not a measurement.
{"formula": "Ti3Se", "space_group": "P4_2/n", "property": "Bader charges", "method": {"name": "r²SCAN, with Bader's analysis of the density", "program": "our DFT code", "known_error": "In our tests on over 100 crystals, our DFT code's and VASP's mean charges of an element differed by 0.01 e in the median, and by about 0.3 e at most, in perchlorates, where our DFT code's match a calculation with all the electrons."}, "notes": ["Sites are numbered by element in the order of the structure's list, and are given only where an element's atoms differ by 0.05 e or more.", "A Bader charge is not an oxidation state: in a salt it's usually smaller, and in an alloy it also counts how the atoms share the space.", "Our own script averages the atoms' charges, and gives any maximum of the density on a bond between two like atoms of a non-metal or metalloid to those atoms.", "Electrons between the atoms, as in an electride, count as an atom's unless the density has a maximum there."], "caution": "The crystal's structure or ground state is in some doubt; see the notes after the results.", "structure": {"origin_choice": 2, "cell": {"a": 10.053, "c": 5.139}, "sites": [["Ti", "8g", 0.0348, 0.5667, 0.2357], ["Ti", "8g", 0.1052, 0.224, 0.0378], ["Ti", "8g", 0.1475, 0.6655, 0.7054], ["Se", "8g", 0.0448, 0.2121, 0.5388]], "relaxed_in": "r²SCAN", "starting_structure": "a guess, made by putting other elements into another crystal's structure, and relaxing or resizing it with learned potentials"}, "values": {"mean_charges_e": {"Ti": 0.6, "Se": -1.81}, "charges_of_unlike_sites_e": {"Ti1": 0.52, "Ti2": 0.71, "Ti3": 0.59}, "mean_basin_volumes_Å3": {"Ti": 14.2, "Se": 22.2}}, "ground_state": {"method": "r²SCAN", "program": "our DFT code", "energy_above_hull_meV_per_atom": 2, "magnetic_order": "antiferromagnetic"}, "notes_on_the_results": {"notes": ["The remaining notes are on the crystal's structure and ground state.", "DFT often gives a metal weak moments that the real one lacks, so this one's may not be real."]}, "run_times": {"this_property": ["Our DFT code, r²SCAN single point with Bader charges (32 atoms, 180 k-points, spin-polarised): 3.5 min on 16 vCPUs (AMD EPYC)."]}}